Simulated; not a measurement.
{"formula": "Sr6ZnNb2O12", "space_group": "C2/m", "property": "band gap", "method": {"name": "HSE06, without phonons or spin–orbit coupling, but for the values that name the coupling", "program": "dft", "known_error": "In our tests on 25 oxides of early transition metals to which it gave 2 to 4 eV, HSE06 missed the measured gap, mostly an edge of absorption, by 0.4 eV on average, and was usually too wide."}, "notes": ["Whether the gap is direct is left open, since the calculated cell is nearly 3 copies of a smaller one, whose bands it folds together."], "values": {"band_gap_eV": 3.67, "gap_type": null, "least_direct_gap_eV": null, "band_gap_with_spin_orbit_eV": 3.67}, "structure": {"cell": {"a": 16.893, "b": 5.642, "c": 6.949, "beta": 113.91}, "sites": [["Sr", "4i", 0.1093, 0, 0.7089], ["Sr", "4i", 0.2039, 0, 0.2942], ["Sr", "4i", 0.4505, 0, 0.7092], ["Zn", "2a", 0, 0, 0], ["Nb", "4i", 0.3358, 0, 0.0017], ["O", "4e", 0.25, 0.25, 0], ["O", "4i", 0.0574, 0, 0.3376], ["O", "4i", 0.2807, 0, 0.6826], ["O", "4i", 0.3864, 0, 0.317], ["O", "8j", 0.086, 0.2566, 0.0009]], "relaxed_in": "r²SCAN", "starting_structure": "a guess, made by putting other elements into another crystal's structure, and relaxing or resizing it with learned potentials"}, "ground_state": {"method": "r²SCAN", "program": "dft", "energy_above_hull_meV_per_atom": 0, "band_gap_eV": 2.54, "magnetic_order": "none"}, "notes_on_the_results": {"notes": ["Spin–orbit coupling doesn't change the gap in r²SCAN on this structure, and so is taken not to change HSE06's."]}, "run_times": {"this_property": ["HSE06 single point with band energies (21 atoms, 32 k-points, bands at 6 k-points): 37 s on 16 vCPUs (AMD EPYC).", "r²SCAN+SOC single point with band energies (21 atoms, 32 k-points, with a search for the band edges over many further k-points): 23 s on 16 vCPUs (AMD EPYC).", "Together these used 16 vCPU-minutes.", "Of these, the runs added for a study of the band edges with spin–orbit coupling (methods run: r²SCAN+SOC) used 6.1 vCPU-minutes.", "A calculation may also rest on runs that weren't added for it."]}}